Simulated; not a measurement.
{"material": "Pna2₁ BeSiN₂(010) on Fm-3m Na₂Te(110)", "family": "junctions of semiconductors and insulators", "design": {"substrate": "Na2Te", "film": "BeSiN2", "fit": 1}, "method": "One abrupt interface between two stoichiometric slabs in vacuum, at 0 K, with the film strained to the substrate. Indices are on the axes of each space group's standard setting. Each crystal was relaxed beforehand in r²SCAN+rVV10 in VASP. The learned potential PET-MAD ranked its faces and endings, and with D3 chose the arrangement, and but for magnetic metals and some other magnets set the film's thinning and inner displacements and each slab's far face, which DFT holds as they are. r²SCAN+rVV10 in our DFT code (PAW, 480 eV, dipole correction) relaxed up to 6 Å on each side of the interface, and the same atoms of each slab alone, for up to three pairs of endings. The values are those of the pair with the highest work of separation less the cost of its two cuts, which is the potential's less what the bare slabs gain in DFT. Band edges are those of the unstrained bulk crystals in HSE06, plus any spin–orbit shift from r²SCAN in VASP, lined up by the atoms' potentials in each slab's middle, and followed to the interface along any field there.", "check_against_measurements": {"summary": "The valence offsets were compared with published measurements on 103 pairs, whatever face was measured, and the conduction offsets on 40, many of them derived from measured gaps. They were 0.91 and 0.93 eV off (root mean square). Half of the valence offsets were within 0.38 eV, but 19 missed by over 1 eV, and the worst by 3.9 eV. Sorted afterwards, those with a face that is said to be made neutral by a partly filled plane, or with a warning of a field, did no better than predicting no change, and those with a gap of over 6 eV were about 1.2 eV off. The work and the dipole are unchecked. About a fifth of the library was added after this comparison: most of its magnets, ordered alloys and semimetals, every crystal of over 24 atoms, and those with Pr, Nd or a noble gas.", "properties": {"valence offset": {"bar": "missed, with a mean error in a change of 0.92 eV, against a bar of 0.35 and 1.76 for predicting no change", "least_change_taken_as_resolved": "0.95 eV"}, "conduction offset": {"bar": "missed, with a mean error in a change of 0.70 eV, against a bar of 0.35 and 1.42 for predicting no change", "least_change_taken_as_resolved": "0.95 eV"}}}, "known_limit": "Our DFT code often warns that a k-mesh, which is shifted off Γ, lacks the crystal's symmetry. For 107 bulk crystals with that warning, the HSE06 gaps were within 0.1 eV of VASP's. Its effect on the slabs is untested.", "warnings": ["Nothing tests how far the two crystals would react in time, or whether this interface could be grown. Other faces, endings or oxygen contents can give very different values."], "substrate": {"formula": "Na2Te", "space_group": "Fm-3m", "lattice_lengths_A": [7.223, 7.223, 7.223], "face": "(110)", "cells_in_the_ending": 1, "outer_planes_before_relaxing": "Na₂Te, Na₂Te at 2.6 Å", "on_the_relaxed_bare_face": "each element's outermost atom lies at a depth of 0.0 Å for Te and 0.1 Å for Na", "hse06_gap_eV": 2.72, "r2scan_rvv10_gap_without_spin_orbit_coupling_eV": 2.66, "spin_orbit_coupling_included": true, "bare_ionisation_energy_eV": 5.11, "bare_electron_affinity_eV": 2.39}, "film": {"formula": "BeSiN2", "space_group": "Pna2_1", "lattice_lengths_A": [4.969, 5.739, 4.672], "face": "(010)", "cells_in_the_ending": 1, "outer_planes_before_relaxing": "BeSiN₂, BeSiN₂ at 1.5 Å, BeSiN₂ at 2.9 Å", "on_the_relaxed_bare_face": "each element's outermost atom lies at a depth of 0.0 Å for N, 0.2 Å for Be and 0.2 Å for Si", "note": "The lattice lengths are the unstrained crystal's, and the bare levels the strained film's.", "hse06_gap_eV": 6.5, "r2scan_rvv10_gap_without_spin_orbit_coupling_eV": 5.76, "spin_orbit_coupling_included": false, "bare_ionisation_energy_eV": 7.87, "bare_electron_affinity_eV": 1.37}, "fit": "3 cells of BeSiN₂(010) on 2 of Na₂Te(110), with [100] along [1-10], in 73.8 Å² and 192 atoms; the film is strained by +3.1% and +2.8% in the plane and −0.9% along its normal", "values": {"valence_offset_eV": -1.55, "conduction_offset_eV": 2.23, "work_of_separation_J_per_m2": 0.59, "shortest_distance_across_A": 2.39, "interface_dipole_eV": 1.22, "alignment": "straddling (type I), with the lower conduction edge in Na₂Te and the higher valence edge in Na₂Te"}, "standard_errors": {"work_of_separation_J_per_m2": 0.01, "valence_offset_eV": 0.04, "conduction_offset_eV": 0.04, "interface_dipole_eV": 0.01, "shortest_distance_across_A": 0.02}, "definitions": {"valence_offset_eV": "The film's valence edge less the substrate's.", "conduction_offset_eV": "The film's conduction edge less the substrate's.", "work_of_separation_J_per_m2": "The energy to part the interface into two relaxed slabs, with the film still strained.", "shortest_distance_across_A": "The shortest distance between an atom of the substrate and one of the film.", "interface_dipole_eV": "How far joining raises the film's levels against the substrate's, from where a common vacuum level puts them.", "standard_errors": "Rough allowances for tied endings, a field in a slab, charge in r²SCAN's bands or a semimetal's gap on the k-mesh. They aren't statistical, and leave out the method's own error."}, "search": ["the learned potential PET-MAD, with D3's dispersion, relaxed 32 placings of 2 pairs of endings, and has a work of separation of 0.63 J/m² for this one", "Na₂Te ends, before relaxing and in one cell of its face, in Na₂Te, Na₂Te at 2.6 Å", "BeSiN₂ ends, before relaxing and in one cell of its face, in BeSiN₂, BeSiN₂ at 1.5 Å, BeSiN₂ at 2.9 Å"], "other_endings": ["in the same DFT with BeSiN₂ ending in another arrangement of the same planes, which ranks 0.02 J/m² behind: valence offset −1.47 eV, conduction offset +2.32 eV, dipole +1.23 eV and work of separation 0.61 J/m², with a bare ionisation energy of 7.80 eV for BeSiN₂ and N–Na nearest across (its joined cell's furthest atom, of Te, moved 0.50 Å)", "another pair of endings ties with the first, in this ranking or in the potential's alone, so its values could have come first"], "bonding": "shortest distance across 2.39 Å (N–Na, the film's atom first); contacts within 1.17 times their covalent radii and 0.7 Å of both atoms' shortest: N–Na 4.1 per nm² at 2.39–2.65 Å, Be–Na 4.1 per nm² at 2.62–2.96 Å, Si–Te 2.7 per nm² at 2.73–2.78 Å, Si–Na 2.7 per nm² at 2.92–3.08 Å", "structure": {"cell_A": [[5.108, 0.0, 0.0], [0.0, 14.447, 0.0], [0.0, 0.0, 50.4]], "symbols": "Na Na Te Na Na Te Na Na Te Na Na Te Na Na Te Na Na Te Na Na Te Na Na Te Na Na Te Na Na Te Na Na Te Na Na Te Na Na Te Na Na Te Na Na Te Na Na Te N Be Si N N Si Be N N Be Si N N Si Be N N Be Si N N Si Be N N Be Si N N Si Be N N Be Si N N Si Be N N Be Si N N Si Be N N Be Si N N Si Be N N Be Si N N Si Be N N Be Si N N Si Be N N Be Si N N Si Be N N Be Si N N Si Be N N Be Si N N Si Be N N Be Si N N Si Be N N Be Si N N Si Be N N Be Si N N Si Be N N Be Si N N Si Be N N Be Si N N Si Be N N Be Si N N Si Be N", "substrate_atoms": 48, "positions_from_the_learned_potential_A": [[0.01, 5.24, 7.45], [0.01, 1.99, 7.44], [2.56, 3.61, 7.38], [2.56, 1.82, 9.89], [2.55, 5.4, 9.88], [5.11, 0.0, 9.82], [0.0, 5.42, 12.43], [0.0, 1.81, 12.43], [2.55, 3.61, 12.43], [2.55, 1.81, 14.98], [2.55, 5.42, 14.98], [0.0, 0.0, 14.98], [0.0, 5.42, 17.53], [0.0, 1.81, 17.53], [2.55, 3.61, 17.53], [2.55, 1.81, 20.09], [2.55, 5.42, 20.09], [0.0, 0.0, 20.09], [5.09, 5.45, 22.67], [0.01, 1.72, 22.7], [2.54, 3.57, 22.75], [2.53, 1.61, 25.23], [2.34, 5.43, 25.23], [0.08, 14.07, 25.1], [0.01, 12.46, 7.45], [0.01, 9.21, 7.44], [2.56, 10.83, 7.38], [2.56, 9.05, 9.89], [2.55, 12.62, 9.88], [5.11, 7.23, 9.82], [0.0, 12.64, 12.43], [0.0, 9.03, 12.43], [2.55, 10.84, 12.43], [2.55, 9.03, 14.98], [2.55, 12.64, 14.98], [0.0, 7.22, 14.98], [0.0, 12.64, 17.53], [0.0, 9.03, 17.53], [2.55, 10.84, 17.53], [2.55, 9.03, 20.09], [2.55, 12.64, 20.09], [0.0, 7.22, 20.09], [0.04, 12.54, 22.53], [0.03, 9.19, 22.47], [2.58, 10.86, 22.56], [2.56, 9.11, 25.08], [2.73, 12.52, 25.27], [5.06, 7.58, 24.99], [5.03, 13.66, 43.02], [4.9, 10.42, 42.84], [3.61, 12.88, 42.78], [3.42, 11.23, 42.96], [2.49, 13.6, 41.7], [2.48, 10.56, 41.67], [0.82, 12.99, 41.73], [0.83, 11.13, 41.64], [3.37, 11.11, 40.23], [3.34, 12.96, 40.17], [5.04, 10.55, 40.21], [5.06, 13.59, 40.19], [0.77, 11.18, 38.82], [0.8, 12.95, 38.8], [2.5, 10.56, 38.8], [2.46, 13.53, 38.78], [5.02, 13.53, 37.4], [5.06, 10.56, 37.38], [3.36, 12.95, 37.38], [3.32, 11.18, 37.36], [2.51, 13.59, 35.98], [2.48, 10.55, 35.96], [0.78, 12.97, 35.96], [0.82, 11.12, 35.94], [3.37, 11.12, 34.55], [3.34, 12.97, 34.54], [5.04, 10.55, 34.53], [5.07, 13.59, 34.52], [0.77, 11.18, 33.13], [0.8, 12.95, 33.11], [2.5, 10.56, 33.11], [2.46, 13.53, 33.09], [5.01, 13.52, 31.71], [5.05, 10.56, 31.68], [3.35, 12.95, 31.69], [3.31, 11.18, 31.67], [2.5, 13.59, 30.31], [2.47, 10.55, 30.27], [0.77, 12.95, 30.27], [0.79, 11.1, 30.22], [3.35, 11.13, 28.84], [3.32, 12.97, 28.77], [5.01, 10.56, 28.76], [5.02, 13.6, 28.79], [0.82, 11.26, 27.46], [0.88, 12.98, 27.46], [2.26, 10.41, 27.72], [2.44, 13.61, 27.47], [5.03, 4.03, 43.02], [4.9, 0.79, 42.84], [3.61, 3.24, 42.78], [3.42, 1.6, 42.96], [2.49, 3.97, 41.7], [2.48, 0.93, 41.67], [0.82, 3.36, 41.73], [0.83, 1.5, 41.64], [3.37, 1.48, 40.23], [3.34, 3.33, 40.17], [5.04, 0.92, 40.21], [5.06, 3.96, 40.19], [0.77, 1.55, 38.82], [0.8, 3.32, 38.8], [2.5, 0.93, 38.8], [2.46, 3.9, 38.78], [5.02, 3.9, 37.4], [5.06, 0.93, 37.38], [3.36, 3.32, 37.38], [3.32, 1.55, 37.36], [2.51, 3.95, 35.98], [2.48, 0.92, 35.96], [0.78, 3.34, 35.96], [0.82, 1.49, 35.94], [3.37, 1.49, 34.55], [3.34, 3.34, 34.54], [5.04, 0.92, 34.53], [5.07, 3.95, 34.52], [0.77, 1.55, 33.13], [0.8, 3.32, 33.11], [2.5, 0.93, 33.11], [2.46, 3.9, 33.09], [5.01, 3.9, 31.72], [5.06, 0.91, 31.72], [3.36, 3.32, 31.71], [3.33, 1.55, 31.69], [2.52, 3.96, 30.3], [2.49, 0.9, 30.32], [0.79, 3.32, 30.36], [0.82, 1.48, 30.29], [3.39, 1.5, 28.89], [3.41, 3.34, 28.8], [5.04, 0.91, 28.86], [5.07, 3.96, 28.84], [0.92, 1.61, 27.59], [1.1, 3.25, 27.8], [2.35, 0.71, 27.81], [2.51, 4.01, 27.41], [5.03, 8.84, 43.02], [4.9, 5.61, 42.84], [3.61, 8.06, 42.78], [3.42, 6.41, 42.96], [2.49, 8.78, 41.7], [2.48, 5.75, 41.67], [0.82, 8.17, 41.73], [0.83, 6.32, 41.64], [3.37, 6.3, 40.23], [3.34, 8.15, 40.17], [5.04, 5.73, 40.21], [5.06, 8.77, 40.19], [0.77, 6.37, 38.82], [0.8, 8.14, 38.8], [2.5, 5.75, 38.8], [2.46, 8.72, 38.78], [5.02, 8.72, 37.4], [5.06, 5.74, 37.38], [3.36, 8.14, 37.38], [3.32, 6.36, 37.36], [2.51, 8.77, 35.98], [2.48, 5.74, 35.96], [0.78, 8.16, 35.96], [0.82, 6.31, 35.94], [3.37, 6.31, 34.55], [3.34, 8.16, 34.54], [5.04, 5.74, 34.53], [5.07, 8.77, 34.52], [0.77, 6.37, 33.13], [0.8, 8.14, 33.11], [2.5, 5.75, 33.11], [2.46, 8.72, 33.09], [5.02, 8.72, 31.7], [5.06, 5.76, 31.72], [3.35, 8.15, 31.69], [3.34, 6.37, 31.7], [2.5, 8.77, 30.29], [2.5, 5.75, 30.33], [0.78, 8.17, 30.27], [0.83, 6.3, 30.32], [3.42, 6.3, 28.91], [3.32, 8.21, 28.72], [5.07, 5.75, 28.89], [5.01, 8.77, 28.71], [0.95, 6.33, 27.63], [0.91, 8.04, 27.45], [2.37, 5.58, 27.84], [2.39, 8.84, 27.42]], "relaxed_positions_A": [[0.01, 5.24, 7.45], [0.01, 1.99, 7.44], [2.56, 3.61, 7.38], [2.56, 1.82, 9.89], [2.55, 5.4, 9.88], [5.11, 0.0, 9.82], [0.0, 5.42, 12.43], [0.0, 1.81, 12.43], [2.55, 3.61, 12.43], [2.55, 1.81, 14.98], [2.55, 5.42, 14.98], [0.0, 0.0, 14.98], [0.0, 5.42, 17.53], [0.0, 1.81, 17.53], [2.55, 3.61, 17.53], [2.55, 1.81, 20.09], [2.55, 5.42, 20.09], [0.0, 0.0, 20.09], [5.08, 5.44, 22.66], [0.0, 1.73, 22.69], [2.54, 3.58, 22.73], [2.52, 1.67, 25.24], [2.34, 5.46, 25.22], [0.05, 14.11, 25.1], [0.01, 12.46, 7.45], [0.01, 9.21, 7.44], [2.56, 10.83, 7.38], [2.56, 9.05, 9.89], [2.55, 12.62, 9.88], [5.11, 7.23, 9.82], [0.0, 12.64, 12.43], [0.0, 9.03, 12.43], [2.55, 10.84, 12.43], [2.55, 9.03, 14.98], [2.55, 12.64, 14.98], [0.0, 7.22, 14.98], [0.0, 12.64, 17.53], [0.0, 9.03, 17.53], [2.55, 10.84, 17.53], [2.55, 9.03, 20.09], [2.55, 12.64, 20.09], [0.0, 7.22, 20.09], [0.03, 12.55, 22.54], [0.01, 9.18, 22.48], [2.57, 10.87, 22.55], [2.51, 9.11, 25.08], [2.69, 12.57, 25.23], [5.01, 7.56, 24.99], [5.03, 13.65, 43.06], [4.9, 10.42, 42.88], [3.61, 12.87, 42.82], [3.42, 11.22, 43.0], [2.49, 13.59, 41.74], [2.48, 10.56, 41.71], [0.82, 12.98, 41.77], [0.83, 11.13, 41.68], [3.37, 11.11, 40.27], [3.34, 12.96, 40.2], [5.04, 10.54, 40.25], [5.06, 13.58, 40.23], [0.77, 11.18, 38.86], [0.8, 12.95, 38.84], [2.5, 10.55, 38.84], [2.46, 13.53, 38.82], [5.02, 13.52, 37.44], [5.06, 10.55, 37.42], [3.36, 12.95, 37.42], [3.32, 11.17, 37.4], [2.52, 13.58, 36.02], [2.49, 10.55, 36.0], [0.78, 12.97, 36.0], [0.82, 11.12, 35.98], [3.38, 11.12, 34.59], [3.34, 12.97, 34.57], [5.04, 10.55, 34.57], [5.07, 13.58, 34.55], [0.77, 11.18, 33.17], [0.8, 12.95, 33.15], [2.5, 10.55, 33.15], [2.46, 13.53, 33.13], [5.02, 13.52, 31.74], [5.05, 10.55, 31.71], [3.35, 12.95, 31.72], [3.32, 11.17, 31.7], [2.51, 13.58, 30.34], [2.47, 10.54, 30.3], [0.78, 12.95, 30.29], [0.79, 11.1, 30.25], [3.35, 11.13, 28.87], [3.32, 12.97, 28.8], [5.02, 10.55, 28.79], [5.02, 13.6, 28.82], [0.82, 11.25, 27.49], [0.89, 12.97, 27.49], [2.28, 10.42, 27.73], [2.44, 13.61, 27.51], [5.03, 4.02, 43.06], [4.9, 0.79, 42.88], [3.61, 3.24, 42.82], [3.42, 1.59, 43.0], [2.49, 3.96, 41.74], [2.48, 0.92, 41.71], [0.82, 3.35, 41.77], [0.83, 1.49, 41.68], [3.37, 1.48, 40.27], [3.34, 3.33, 40.2], [5.04, 0.91, 40.25], [5.06, 3.95, 40.23], [0.77, 1.54, 38.86], [0.8, 3.32, 38.84], [2.5, 0.92, 38.84], [2.46, 3.9, 38.82], [5.02, 3.89, 37.44], [5.06, 0.92, 37.42], [3.36, 3.32, 37.42], [3.32, 1.54, 37.4], [2.52, 3.95, 36.02], [2.49, 0.91, 36.0], [0.78, 3.34, 36.0], [0.82, 1.48, 35.98], [3.38, 1.48, 34.59], [3.34, 3.34, 34.57], [5.04, 0.91, 34.57], [5.07, 3.95, 34.55], [0.77, 1.54, 33.17], [0.8, 3.32, 33.15], [2.5, 0.92, 33.15], [2.46, 3.9, 33.13], [5.02, 3.89, 31.75], [5.06, 0.91, 31.74], [3.36, 3.32, 31.73], [3.34, 1.54, 31.73], [2.52, 3.95, 30.33], [2.49, 0.9, 30.35], [0.8, 3.32, 30.38], [0.82, 1.48, 30.32], [3.4, 1.5, 28.92], [3.42, 3.33, 28.83], [5.05, 0.91, 28.88], [5.07, 3.96, 28.87], [0.94, 1.61, 27.62], [1.1, 3.25, 27.81], [2.37, 0.72, 27.8], [2.52, 4.01, 27.43], [5.03, 8.83, 43.06], [4.9, 5.6, 42.88], [3.61, 8.05, 42.82], [3.42, 6.4, 43.0], [2.49, 8.78, 41.74], [2.48, 5.74, 41.71], [0.82, 8.17, 41.77], [0.83, 6.31, 41.68], [3.37, 6.29, 40.27], [3.34, 8.14, 40.2], [5.04, 5.73, 40.25], [5.06, 8.77, 40.23], [0.77, 6.36, 38.86], [0.8, 8.13, 38.84], [2.5, 5.74, 38.84], [2.46, 8.71, 38.82], [5.02, 8.71, 37.44], [5.06, 5.74, 37.42], [3.36, 8.13, 37.42], [3.32, 6.36, 37.4], [2.52, 8.76, 36.02], [2.49, 5.73, 36.0], [0.78, 8.15, 36.0], [0.82, 6.3, 35.98], [3.38, 6.3, 34.59], [3.34, 8.15, 34.57], [5.04, 5.73, 34.57], [5.07, 8.76, 34.55], [0.77, 6.36, 33.17], [0.8, 8.13, 33.15], [2.5, 5.74, 33.15], [2.46, 8.71, 33.13], [5.02, 8.71, 31.74], [5.06, 5.76, 31.75], [3.35, 8.15, 31.72], [3.34, 6.36, 31.74], [2.5, 8.77, 30.32], [2.5, 5.74, 30.35], [0.79, 8.16, 30.29], [0.83, 6.3, 30.35], [3.42, 6.3, 28.94], [3.33, 8.2, 28.76], [5.08, 5.75, 28.91], [5.01, 8.76, 28.75], [0.96, 6.33, 27.66], [0.91, 8.04, 27.48], [2.4, 5.59, 27.84], [2.39, 8.84, 27.46]], "largest_force_eV_per_A": 0.027}, "run_times": ["structure search with the learned potential PET-MAD and D3 (192 atoms): 836 s on 16 vCPUs (AMD EPYC).", "r²SCAN+rVV10 potentials and edges of a bulk crystal in our DFT code, 2 runs (3 to 16 atoms): 5 to 6 s each on 16 vCPUs (AMD EPYC).", "HSE06 band edges of a bulk crystal in our DFT code, 2 runs (3 to 16 atoms): 6 to 7 s each on 16 vCPUs (AMD EPYC).", "r²SCAN+rVV10 relaxation of a slab in our DFT code, 5 runs (48 to 192 atoms): 41 to 522 s each on 16 vCPUs (AMD EPYC, Intel Xeon).", "r²SCAN+rVV10 single point of a slab in our DFT code, 5 runs (48 to 192 atoms): 20 to 269 s each on 16 vCPUs (AMD EPYC, Intel Xeon)."]}